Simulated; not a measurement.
{"property": "nucleation of a metal on a surface: a small cluster, flat against heaped", "metal": "Cu", "atoms": 2, "substrate": "monolayer MoTe₂", "series": ["Cu clusters on monolayer MoTe₂, by the number of atoms", "Clusters of 2 atoms on monolayer MoTe₂, by the metal", "Clusters of 2 Cu atoms, by the substrate"], "slab": "It's one free-standing layer. Its cell has 48 atoms.", "method": "Plane-wave PAW DFT, with a dipole correction, a 2×2 k-mesh and 0.03 eV of Gaussian smearing, from which the energies are extrapolated to none. r²SCAN+rVV10 (cutoff 450 eV) chose the structures. PBEsol (420 eV) and rev-vdW-DF2 (420 eV) relaxed those again wherever they give a value, with no wider search. Each of these has its own lattice constant. HSE06+D3(BJ) (420 eV) gives single points on r²SCAN+rVV10's structures. In the DFT code each final energy had a search for lower electronic states with collinear spins, which doesn't try every magnetic order. There is no spin–orbit, zero-point or thermal term, and no vibrations were calculated. The free atom is in each method's lowest state, which needn't be the real atom's.", "search": "The learned potentials PET-MAD-S v1.6.0 and PET-OMat-S v1.0.0 (with D3) and a third one relaxed 350 random, grown and altered starts, and any that split or came within 4.3 Å of its periodic image was dropped. r²SCAN+rVV10 at 450 eV on a 1×1 k-mesh shifted off Γ began to relax 8 of their low structures, and went on with 3, of which 3 had the full settings. A potential also chose some of the relaxations' steps, but every structure here ends on DFT's own forces (at most 0.06 eV/Å, or 0.08 in the other relaxed methods).", "definitions": "A cluster is heaped if an atom sits on top of others, or stands over 1.2 Å above one and clearly further from the slab, so an upright one counts. Any other is called flat, and can be tilted, puckered or even three-dimensional. Either may be a saddle. One under which a bond of the slab has parted counts apart, as reacted. Reactions, alloying and defects weren't searched for. But for their difference, the energies are of the lower of flat and heaped, and a positive binding is a gain.", "known_errors": "This method missed our own marks against measurements. In r²SCAN+rVV10, dimers' binding on metals had a median error of 47% (0.09 eV; always guessing the measured median gives 34%), too strong in 6 of 14, with the right sign in 10 of 11 changes over 0.1 eV. Lone atoms' binding, nearly all on metals, had a median error of 26% (0.53 eV; always guessing the measured median gives 15%), too strong in 21 of 26, with the right sign in 48 of 62 changes over 0.1 eV. Whether the flat cluster of six is the lower gave the observed wetting in 50 of 59 pairs, and wrongly said 'wets' in 9 and 'does not wet' in 0, while guessing that metals alone are wetted gets 50. No nitride, silica or passivated face was among these. A search of twice the effort from another seed, on 25 random pairs of this sort, ended over 0.1 eV lower for 8 of 129 structures and as much higher for 1 (by at most 1.2 eV, or 11% of that one's binding against free atoms). It found 6 forms that the first hadn't, and missed 3. With a denser mesh (and a metal one layer thicker) or a wider sheet, the binding per atom of 12 clusters of four against free atoms moved by at most 0.09 eV (2%). Heaped less flat moved by at most 0.11 eV (10% of its mean size), but for one case whose new search missed the lowest heap, by 2.0 eV.", "energies_eV": {"heaped less flat, for the whole cluster (positive if flat is lower)": {"r²SCAN+rVV10": 0.09, "PBEsol": 0.14, "rev-vdW-DF2": -0.03, "HSE06+D3(BJ)": 0.11}, "binding per atom, against lone adatoms": {"r²SCAN+rVV10": 0.27, "PBEsol": 0.35, "rev-vdW-DF2": 0.4, "HSE06+D3(BJ)": 0.16}, "binding of the last atom, against a lone adatom": {"r²SCAN+rVV10": 0.54, "PBEsol": 0.7, "rev-vdW-DF2": 0.81, "HSE06+D3(BJ)": 0.32}, "energy per atom over the bulk metal": {"r²SCAN+rVV10": 2.11, "PBEsol": 1.98, "rev-vdW-DF2": 1.84}, "binding per atom, against free atoms": {"r²SCAN+rVV10": 2.02, "PBEsol": 2.1, "rev-vdW-DF2": 1.76, "HSE06+D3(BJ)": 1.78}}, "agreement_on_the_sign": {"heaped less flat, for the whole cluster (positive if flat is lower)": "too close to tell, as a value is within 0.05 eV of zero", "binding per atom, against lone adatoms": "all 4 methods agree"}, "structures_in_r²SCAN+rVV10": {"surface_cell_ang": [[14.16, 0.0], [7.08, 12.26]], "flat": {"shape": "a line", "raised_atoms": 0, "distances_between_neighbours_ang": [2.31], "each_atom's_nearest_in_the_slab_ang": ["Te 2.61, Te 2.92, Te 2.93", "Te 2.51, Te 2.54, Te 2.54"], "heights_over_the_clean_slab's_highest_atom_but_H_ang": [1.9, 1.37], "largest_move_of_a_slab_atom_but_H_ang": 0.14, "bader_charge_e": 0.11, "atoms'_Hirshfeld_moments_muB": [0.0, 0.0], "moment_of_the_cell_muB": 0.0, "highest_filled_and_lowest_empty_level_on_the_mesh_from_the_vacuum_eV": [-4.43, -3.87], "binding_within_the_cluster_lifted_off_and_frozen_eV": 2.2, "binding_of_that_frozen_cluster_to_the_slab_eV": 1.85, "distance_to_its_periodic_image_ang": 12.3, "atoms_from_its_middle_ang": ["Cu 0.97 -0.56 0.27", "Cu -0.97 0.56 -0.27"], "nearest_slab_atoms_ang": ["Te -2.83 1.63 -1.57", "Te 0.88 1.69 -1.60", "Te -1.02 -1.60 -1.60", "Te 2.56 -1.48 -1.59", "Mo -0.97 0.56 -3.33"]}, "heaped": {"shape": "a line", "raised_atoms": 1, "distances_between_neighbours_ang": [2.22], "each_atom's_nearest_in_the_slab_ang": ["Te 4.06", "Te 2.50, Te 2.50, Te 2.50"], "heights_over_the_clean_slab's_highest_atom_but_H_ang": [3.49, 1.27], "largest_move_of_a_slab_atom_but_H_ang": 0.15, "bader_charge_e": -0.09, "atoms'_Hirshfeld_moments_muB": [0.0, 0.0], "moment_of_the_cell_muB": 0.0, "highest_filled_and_lowest_empty_level_on_the_mesh_from_the_vacuum_eV": [-4.79, -3.89], "binding_within_the_cluster_lifted_off_and_frozen_eV": 2.25, "binding_of_that_frozen_cluster_to_the_slab_eV": 1.71, "distance_to_its_periodic_image_ang": 14.2, "atoms_from_its_middle_ang": ["Cu 0.00 -0.01 1.11", "Cu 0.00 0.01 -1.11"], "nearest_slab_atoms_ang": ["Te -1.89 1.11 -2.33", "Te 1.90 1.10 -2.33", "Te 0.01 -2.17 -2.33", "Mo 0.01 0.01 -4.04"]}}, "states_in_HSE06+D3(BJ)": {"flat": {"moment_of_the_cell_muB": 0.0, "highest_filled_and_lowest_empty_level_on_the_mesh_from_the_vacuum_eV": [-4.37, -3.64]}, "heaped": {"moment_of_the_cell_muB": 0.0, "highest_filled_and_lowest_empty_level_on_the_mesh_from_the_vacuum_eV": [-4.84, -3.69]}, "clean slab": {"band_edges_from_the_vacuum_on_a_3x3_mesh_through_Gamma_eV": [-5.21, -3.7]}, "D3's_part_of_heaped_less_flat_which_can_jump_with_coordination_eV": 0.19}, "lone_adatom": {"binding_against_the_free_atom_eV": {"r²SCAN+rVV10": 1.75, "PBEsol": 1.75, "rev-vdW-DF2": 1.35, "HSE06+D3(BJ)": 1.62}, "in_r²SCAN+rVV10": {"each_atom's_nearest_in_the_slab_ang": ["Te 2.47, Te 2.47, Te 2.47"], "heights_over_the_clean_slab's_highest_atom_but_H_ang": [1.22], "largest_move_of_a_slab_atom_but_H_ang": 0.13, "bader_charge_e": 0.14, "atoms'_Hirshfeld_moments_muB": [0.2], "moment_of_the_cell_muB": 1.0, "highest_filled_and_lowest_empty_level_on_the_mesh_from_the_vacuum_eV": [-4.09, -3.74]}}, "free_atom's_unpaired_electrons": {"r²SCAN+rVV10": 1.0, "PBEsol": 1.0, "rev-vdW-DF2": 1.0, "HSE06+D3(BJ)": 1.0}, "bulk_metal_cohesive_energy_eV": {"r²SCAN+rVV10": 4.14, "PBEsol": 4.08, "rev-vdW-DF2": 3.6}, "clean_slab_in_r²SCAN+rVV10": {"band_edges_from_the_vacuum_on_a_3x3_mesh_through_Gamma_eV": [-5.07, -3.9]}, "run_times": ["relaxations with a learned potential, and not DFT, 5 runs (49 to 50 atoms): 1 to 13 s each on one shared H100.", "search for a cluster's structures on the learned potential PET-MAD-S v1.6.0, 2 runs (49 to 50 atoms): 56 to 159 s each on 8 vCPUs (Intel Xeon).", "search for a cluster's structures on the learned potential PET-OMat-S v1.0.0, 2 runs (49 to 50 atoms): 38 to 89 s each on 8 vCPUs (AMD EPYC, Intel Xeon).", "r²SCAN+rVV10 points of a first look at a cluster, in the DFT code, 4 runs (49 to 50 atoms): 186 to 381 s each on 8 vCPUs (AMD EPYC 9755, Intel Xeon).", "r²SCAN+rVV10 points of a first look at a cluster (first steps chosen on PET-MAD-S v1.6.0, corrected to them), in the DFT code, 5 runs (49 to 50 atoms): 131 to 430 s each on 8 vCPUs (AMD EPYC, AMD EPYC 9755, Intel Xeon).", "r²SCAN+rVV10 points of a first look at a cluster (first steps chosen on PET-OMat-S v1.0.0, corrected to them), in the DFT code, 3 runs (49 to 50 atoms): 123 to 324 s each on 8 vCPUs (AMD EPYC, Intel Xeon).", "r²SCAN+rVV10 points that relax a cluster, in the DFT code (50 atoms): 39 s on 8 vCPUs (AMD EPYC).", "r²SCAN+rVV10 points that relax a cluster, with the search for lower states (first steps chosen on PET-MAD-S v1.6.0, corrected to them), in the DFT code, 3 runs (49 to 50 atoms): 287 to 507 s each on 16 vCPUs (AMD EPYC, Intel Xeon 6975P-C).", "r²SCAN+rVV10 points that relax a cluster, with the search for lower states, in the DFT code (50 atoms): 1,428 s on 16 vCPUs (Intel Xeon).", "PBEsol points that relax a cluster, with the search for lower states (first steps chosen on PET-MAD-S v1.6.0, corrected to them), in the DFT code, 3 runs (49 to 50 atoms): 283 to 685 s each on 16 vCPUs (AMD EPYC, Intel Xeon).", "rev-vdW-DF2 points that relax a cluster, with the search for lower states (first steps chosen on PET-MAD-S v1.6.0, corrected to them), in the DFT code, 3 runs (49 to 50 atoms): 193 to 263 s each on 16 vCPUs (AMD EPYC).", "HSE06+D3(BJ) single point of a cluster on its slab, with the search for lower states, in the DFT code, 3 runs (49 to 50 atoms): 2,383 to 7,244 s each on 32 vCPUs (AMD EPYC 9755, Intel Xeon).", "r²SCAN+rVV10 single points of a cluster lifted off its slab, with the search for lower states, in the DFT code, 2 runs (2 atoms): 45 to 61 s each on 8 vCPUs (AMD EPYC 9755).", "r²SCAN+rVV10 scan of a sheet's lattice constant in the DFT code (3 atoms): 17 s on 8 vCPUs (AMD EPYC).", "r²SCAN+rVV10 relaxation of a clean slab (48 atoms): 267 s on 16 vCPUs (AMD EPYC).", "test of whether clusters break a slab's bonds, on the learned potential PET-MAD-S v1.6.0 (52 atoms): 72 s on 4 vCPUs (Intel Xeon).", "test of whether clusters break a slab's bonds, on the learned potential PET-OMat-S v1.0.0 (52 atoms): 57 s on 4 vCPUs (Intel Xeon).", "drawing of a cluster's random starts, 14 runs (49 to 54 atoms): 1 to 3 s each on 4 vCPUs (AMD EPYC, Intel Xeon).", "PBEsol scan of a sheet's lattice constant in the DFT code (3 atoms): 17 s on 8 vCPUs (AMD EPYC).", "PBEsol relaxation of a clean slab, 2 runs (48 atoms): 13 to 83 s each on 16 vCPUs (AMD EPYC).", "rev-vdW-DF2 scan of a sheet's lattice constant in the DFT code (3 atoms): 22 s on 8 vCPUs (AMD EPYC).", "rev-vdW-DF2 relaxation of a clean slab, 2 runs (48 atoms): 18 to 296 s each on 16 vCPUs (AMD EPYC, Intel Xeon).", "r²SCAN+rVV10 single point of a clean slab, with the search for lower states, in the DFT code (48 atoms): 233 s on 16 vCPUs (AMD EPYC).", "r²SCAN+rVV10 states of a free atom in the DFT code (1 atoms): 31 s on 8 vCPUs (AMD EPYC).", "r²SCAN+rVV10 relaxation of a bulk metal in the DFT code (1 atoms): 8 s on 8 vCPUs (AMD EPYC).", "r²SCAN+rVV10 single point of a clean slab, for its band edges, in the DFT code (48 atoms): 7 s on one H200.", "PBEsol single point of a clean slab, with the search for lower states, in the DFT code (48 atoms): 52 s on 16 vCPUs (AMD EPYC).", "PBEsol states of a free atom in the DFT code (1 atoms): 11 s on 8 vCPUs (AMD EPYC).", "PBEsol relaxation of a bulk metal in the DFT code (1 atoms): 7 s on 8 vCPUs (AMD EPYC).", "rev-vdW-DF2 single point of a clean slab, with the search for lower states, in the DFT code (48 atoms): 66 s on 16 vCPUs (AMD EPYC).", "rev-vdW-DF2 states of a free atom in the DFT code (1 atoms): 23 s on 8 vCPUs (AMD EPYC).", "rev-vdW-DF2 relaxation of a bulk metal in the DFT code (1 atoms): 8 s on 8 vCPUs (AMD EPYC).", "HSE06+D3(BJ) single point of a clean slab, with the search for lower states, in the DFT code (48 atoms): 43 s on one H200.", "HSE06+D3(BJ) states of a free atom in the DFT code (1 atoms): 22 s on 8 vCPUs (AMD EPYC).", "HSE06+D3(BJ) single point of a clean slab, for its band edges, in the DFT code (48 atoms): 14 s on one H200."]}